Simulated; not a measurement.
{"property": "segregation of a dopant, solute or vacancy to a planar fault", "host": "SiC", "host_structure": "6H", "fault": "single Shockley stacking fault (4,2) on (0 0 0 1)", "guest": "Pb on a site of Si, neutral", "series": ["Guests on sites of Si at the single Shockley stacking fault (4,2) on (0 0 0 1) in 6H-SiC"], "definition": "A segregation energy is that of the cell with the guest at a site, less that with it at the reference, 14.2 Å from the fault's middle. A negative one means that the fault binds the guest. The fault's numbers are Zhdanov's, counted towards the Si face. The record is for this charge alone, which needn't be the stable one. The perfect crystal has three unlike sites, of which two were tried far from the fault, and the reference is the lower, which is hexagonal. Far from the fault the cubic one lies 0.086 eV higher in r²SCAN, and that much of such a site's energy isn't the fault's doing.", "method": "r²SCAN, with plane waves and PAW, in a fixed periodic cell of 288 sites, in which the faults lie 30 Å apart and the guest 10.7 Å from its images. The learned potential PET-MAD, which knows no charge, relaxed 24 starts, with the guest or its neighbours pushed off each site. r²SCAN relaxed every atom, from each ideal site, shaken and without symmetry. The plane waves faded out smoothly about a cutoff of 390 eV, with Gaussian smearing of 0.01 eV, and energies are taken to zero width. The k-mesh was 2×2×1, shifted off Γ. The DFT code's search for lower electronic states ran on each final structure, and included magnetic ones. HSE06 and PBEsol repeated the main sites as single points on r²SCAN's structures, at 390 and 390 eV. The structures were scaled by 1.000 for PBEsol, which brings the pure host to that functional's own volume. There is no spin–orbit coupling, and no vibration or temperature. Neighbours are listed out to 2.30 Å, or to 1.22 times the nearest one's distance if that is more.", "known_errors": "No segregation energy has been checked against a measurement. Wider or longer cells moved ten guests' energies by 0.003 eV (3%) on average, and at most by 0.019. A search with about three times the starts, and harder shakes, changed one of 32 cases drawn at random by over 0.01 eV: an interstitial H, by 0.08. None of those guests had a lone pair.", "segregation_energy_on_the_site_nearest_the_fault's_middle_eV": {"r2SCAN": 0.059, "HSE06": 0.053, "PBEsol": 0.052}, "agreement": "The methods agree on the sign. They span 0.007, or 13% of their mean size.", "lowest_site_near_the_fault": {"height_ang": 1.57, "segregation_energy_eV": {"r2SCAN": 0.0, "HSE06": 0.0, "PBEsol": -0.001}}, "sites": [{"height_ang": -0.95, "segregation_energy_eV": {"r2SCAN": 0.059, "HSE06": 0.053, "PBEsol": 0.052}, "r2SCAN": {"without_the_guest": {"stacking": "cubic", "neighbours_ang": "4 C at 1.886", "bader_charge_e": 2.89}, "neighbours_ang": "3 C at 2.148, 1 C at 2.155", "move_off_the_site_ang": 0.0, "bader_charge_e": 1.16, "gap_on_a_mesh_that_misses_the_band_edges_eV": 2.59}}, {"height_ang": 1.57, "segregation_energy_eV": {"r2SCAN": 0.0, "HSE06": 0.0, "PBEsol": -0.001}, "r2SCAN": {"without_the_guest": {"stacking": "hexagonal", "neighbours_ang": "3 C at 1.886, 1 C at 1.894", "bader_charge_e": 2.89}, "neighbours_ang": "3 C at 2.151, 1 C at 2.157", "move_off_the_site_ang": 0.0, "bader_charge_e": 1.16, "gap_on_a_mesh_that_misses_the_band_edges_eV": 2.57}}, {"height_ang": -3.47, "segregation_energy_eV": {"r2SCAN": 0.053}, "r2SCAN": {"without_the_guest": {"stacking": "cubic", "neighbours_ang": "4 C at 1.886", "bader_charge_e": 2.89}, "neighbours_ang": "3 C at 2.149, 1 C at 2.155", "move_off_the_site_ang": 0.0, "bader_charge_e": 1.16, "gap_on_a_mesh_that_misses_the_band_edges_eV": 2.56}}, {"height_ang": 4.09, "segregation_energy_eV": {"r2SCAN": 0.094}, "r2SCAN": {"without_the_guest": {"stacking": "cubic", "neighbours_ang": "4 C at 1.885", "bader_charge_e": 2.9}, "neighbours_ang": "4 C at 2.151", "move_off_the_site_ang": 0.02, "bader_charge_e": 1.2, "gap_on_a_mesh_that_misses_the_band_edges_eV": 2.52}}, {"height_ang": -13.54, "segregation_energy_eV": {"r2SCAN": 0.086}, "r2SCAN": {"without_the_guest": {"stacking": "cubic", "neighbours_ang": "4 C at 1.885", "bader_charge_e": 2.9}, "neighbours_ang": "4 C at 2.151", "move_off_the_site_ang": 0.02, "bader_charge_e": 1.2, "gap_on_a_mesh_that_misses_the_band_edges_eV": 2.5}}, {"height_ang": 14.16, "role": "the reference", "stands_at_eV": 0.0, "r2SCAN": {"without_the_guest": {"stacking": "hexagonal", "neighbours_ang": "3 C at 1.886, 1 C at 1.894", "bader_charge_e": 2.88}, "neighbours_ang": "3 C at 2.151, 1 C at 2.157", "move_off_the_site_ang": 0.0, "bader_charge_e": 1.16, "gap_on_a_mesh_that_misses_the_band_edges_eV": 2.51}}], "relaxation_volume_at_the_reference_from_the_cell's_pressure_r2SCAN_ang3": 12.4, "clean_fault_r2SCAN": {"energy_mJ_per_m2": 2.3, "expansion_along_the_normal_ang": 0.0, "volume_for_each_site_ang3": 10.33}, "perfect_crystal_r2SCAN": {"space_group": "P6_3mc (186)", "unstrained_cell_to_which_the_indices_refer": {"a_ang": 3.079, "b_ang": 3.079, "c_ang": 15.107, "alpha": 90.0, "beta": 90.0, "gamma": 120.0}, "bulk_modulus_at_fixed_shape_and_sites_GPa": 227, "unstrained_gap_eV": 2.4}, "structures_r2SCAN": {"about": "The atoms are those nearest the guest, in Å from it, with z along the fault's normal.", "cell_ang": [[9.236, -5.332, 0.0], [0.0, 10.664, 0.0], [-1.539, -0.889, 30.214]], "at_a_height_of_-0.95_ang": ["Pb 0.000 0.000 0.000", "C -1.753 -1.012 -0.719", "C 1.753 -1.012 -0.719", "C 0.000 2.024 -0.719", "C 0.000 0.000 2.155", "Si 1.556 2.722 -0.007", "Si 3.135 -0.013 -0.007", "Si -1.579 -2.708 -0.007", "Si 1.579 -2.708 -0.007", "Si -3.135 -0.013 -0.007", "Si -1.556 2.722 -0.007", "Si -1.578 -0.911 -2.563", "Si 1.578 -0.911 -2.563", "Si 0.000 1.822 -2.563", "Si 1.561 0.901 2.582", "Si 0.000 -1.802 2.582", "Si -1.561 0.901 2.582"], "at_the_reference": ["Pb 0.000 0.000 0.000", "C -1.752 -1.011 -0.730", "C 1.752 -1.011 -0.730", "C 0.000 2.023 -0.730", "C 0.000 0.000 2.157", "Si 1.551 2.723 -0.013", "Si 3.134 -0.018 -0.013", "Si -1.583 -2.705 -0.013", "Si 1.583 -2.705 -0.013", "Si -3.134 -0.018 -0.013", "Si -1.551 2.723 -0.013", "Si -1.562 -0.902 2.580", "Si 1.562 -0.902 2.580", "Si 0.000 1.804 2.580", "Si 0.000 1.821 -2.574", "Si -1.577 -0.910 -2.574", "Si 1.577 -0.910 -2.574"]}, "run_times": ["r²SCAN relaxation of the perfect crystal, in the DFT code (12 atoms): 18 s on 8 vCPUs (AMD EPYC).", "r²SCAN relaxation of a fault, with single points of it and of the perfect crystal, in the DFT code (24 atoms): 81 s on 16 vCPUs (Intel Xeon 6975P-C).", "a search of a guest's sites and forms on the learned potential PET-MAD (288 atoms): 130 s on 16 vCPUs (Intel Xeon).", "r²SCAN runs of the wide cell without a guest, in the DFT code, 2 runs (288 atoms): 27 to 174 s each on 16 vCPUs (AMD EPYC 9755).", "r²SCAN relaxation and single point of a guest at one site, in the DFT code, 6 runs (288 atoms): 150 to 322 s each on 16 vCPUs (AMD EPYC, Intel Xeon).", "HSE06 single points on r²SCAN's structures, in the DFT code (288 atoms): 1,957 s on 32 vCPUs (AMD EPYC 9755).", "PBEsol search for the perfect crystal's volume, in the DFT code (12 atoms): 4 s on 8 vCPUs (AMD EPYC).", "PBEsol single points on r²SCAN's structures, in the DFT code, 3 runs (288 atoms): 90 to 123 s each on 16 vCPUs (AMD EPYC, Intel Xeon 6975P-C)."]}